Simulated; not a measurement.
{"property": "nucleation of a metal on a surface: a small cluster, flat against heaped", "metal": "Zn", "atoms": 2, "substrate": "bare cubic TaN(100), distorted", "series": ["Zn clusters on bare cubic TaN(100), distorted, by the number of atoms", "Clusters of 2 atoms on bare cubic TaN(100), distorted, by the metal", "Clusters of 2 Zn atoms, by the substrate"], "slab": "The slab was cut from the bulk crystal, with 3 atomic layers. The lowest is held at the bulk's places. Its cell has 96 atoms. Real cubic TaN has vacancies. This perfect, thin slab distorts, which in r²SCAN+rVV10 lifts one top N in four and lowers the energy by about 0.17 eV for each top Ta. That pattern is this cell's, not a measured one, and another functional or an adsorbate can change it. ", "method": "Plane-wave PAW DFT, with a dipole correction, a 3×3 k-mesh and 0.15 eV of Gaussian smearing, from which the energies are extrapolated to none. PBEsol (cutoff 510 eV) chose the structures. r²SCAN+rVV10 (510 eV) and RPBE (510 eV) relaxed those again wherever they give a value, with no wider search. All are on r²SCAN+rVV10's lattice. In the DFT code each final energy had a search for lower electronic states with collinear spins, which doesn't try every magnetic order. There is no spin–orbit, zero-point or thermal term, and no vibrations were calculated. The free atom is in each method's lowest state, which needn't be the real atom's.", "search": "The learned potentials PET-MAD-S v1.6.0 and PET-OMat-S v1.0.0 (with D3) and a third one relaxed 350 random, grown and altered starts, and any that split or came within 4.3 Å of its periodic image was dropped. PBEsol at 450 eV on a 2×2 k-mesh shifted off Γ began to relax 8 of their low structures, and went on with 4, of which 2 had the full settings. A potential also chose some of the relaxations' steps, but every structure here ends on DFT's own forces (at most 0.06 eV/Å, or 0.08 in the other relaxed methods).", "definitions": "A cluster is heaped if an atom sits on top of others, or stands over 1.2 Å above one and clearly further from the slab, so an upright one counts. Any other is called flat, and can be tilted, puckered or even three-dimensional. Either may be a saddle. One under which a bond of the slab has parted counts apart, as reacted. Reactions, alloying and defects weren't searched for. But for their difference, the energies are of the lower of flat and heaped, and a positive binding is a gain.", "known_errors": "This method missed our own marks against measurements. In r²SCAN+rVV10, dimers' binding on metals had a median error of 47% (0.09 eV; always guessing the measured median gives 34%), too strong in 6 of 14, with the right sign in 10 of 11 changes over 0.1 eV. Lone atoms' binding, nearly all on metals, had a median error of 26% (0.53 eV; always guessing the measured median gives 15%), too strong in 21 of 26, with the right sign in 48 of 62 changes over 0.1 eV. Whether the flat cluster of six is the lower gave the observed wetting in 50 of 59 pairs, and wrongly said 'wets' in 9 and 'does not wet' in 0, while guessing that metals alone are wetted gets 50. No nitride, silica or passivated face was among these. A search of twice the effort from another seed, on 25 random pairs of this sort, ended over 0.1 eV lower for 8 of 129 structures and as much higher for 1 (by at most 1.2 eV, or 11% of that one's binding against free atoms). It found 6 forms that the first hadn't, and missed 3. With a denser mesh (and a metal one layer thicker) or a wider sheet, the binding per atom of 12 clusters of four against free atoms moved by at most 0.09 eV (2%). Heaped less flat moved by at most 0.11 eV (10% of its mean size), but for one case whose new search missed the lowest heap, by 2.0 eV.", "doubts": ["Some of these results are doubtful; see the notes after them."], "energies_eV": {"binding per atom, against lone adatoms": {"PBEsol": 0.23, "r²SCAN+rVV10": 0.16, "RPBE": 0.11}, "binding of the last atom, against a lone adatom": {"PBEsol": 0.47, "r²SCAN+rVV10": 0.31, "RPBE": 0.21}, "energy per atom over the bulk metal": {"PBEsol": 0.66, "r²SCAN+rVV10": 0.72, "RPBE": 0.48}, "binding per atom, against free atoms": {"PBEsol": 0.93, "r²SCAN+rVV10": 0.96, "RPBE": 0.26}}, "agreement_on_the_sign": {"binding per atom, against lone adatoms": "all 3 methods agree"}, "forms_not_found": {"heaped": "The potentials' search gave no heaped structure, so DFT tried none."}, "structures_in_PBEsol": {"surface_cell_ang": [[12.41, 0.0], [0.0, 12.41]], "flat": {"shape": "a line", "raised_atoms": 0, "distances_between_neighbours_ang": [2.48], "each_atom's_nearest_in_the_slab_ang": ["N 2.64, Ta 2.85, Ta 2.89, N 2.95", "N 2.63, Ta 2.85, Ta 2.89, N 2.96"], "heights_over_the_clean_slab's_highest_atom_but_H_ang": [1.97, 1.97], "largest_move_of_a_slab_atom_but_H_ang": 0.14, "bader_charge_e": -0.16, "atoms'_Hirshfeld_moments_muB": [0.0, 0.0], "moment_of_the_cell_muB": 0.0, "work_function_eV": 3.59, "binding_within_the_cluster_lifted_off_and_frozen_eV": 0.0, "binding_of_that_frozen_cluster_to_the_slab_eV": 1.85, "distance_to_its_periodic_image_ang": 9.9, "atoms_from_its_middle_ang": ["Zn 0.00 -1.24 0.00", "Zn 0.00 1.24 0.00"], "nearest_slab_atoms_ang": ["N 0.04 0.01 -2.33", "Ta -1.61 1.64 -2.32", "Ta -1.61 -1.61 -2.32", "Ta 1.71 -1.47 -2.32", "Ta 1.71 1.50 -2.32", "N 0.05 -3.13 -2.26", "N 0.05 3.16 -2.26"]}}, "lone_adatom": {"binding_against_the_free_atom_eV": {"PBEsol": 0.69, "r²SCAN+rVV10": 0.81, "RPBE": 0.15}, "in_PBEsol": {"each_atom's_nearest_in_the_slab_ang": ["N 2.71, N 2.72, Ta 2.80, Ta 2.82"], "heights_over_the_clean_slab's_highest_atom_but_H_ang": [1.91], "largest_move_of_a_slab_atom_but_H_ang": 0.08, "bader_charge_e": -0.06, "atoms'_Hirshfeld_moments_muB": [0.0], "moment_of_the_cell_muB": 0.0, "work_function_eV": 3.51}}, "free_atom's_unpaired_electrons": {"PBEsol": 0.0, "r²SCAN+rVV10": 0.0, "RPBE": 0.0}, "bulk_metal_cohesive_energy_eV": {"PBEsol": 1.58, "r²SCAN+rVV10": 1.69, "RPBE": 0.74}, "clean_slab_in_PBEsol": {"work_function_eV": 3.39}, "notes_on_the_results": {"doubts": ["The clean slab is magnetic in r²SCAN+rVV10, which may be an artefact, and the energies there include whatever of that magnetism the metal quenches."]}, "run_times": ["relaxations with a learned potential, and not DFT, 5 runs (97 to 98 atoms): 1 to 10 s each on one shared H100.", "search for a cluster's structures on the learned potential PET-MAD-S v1.6.0, 2 runs (97 to 98 atoms): 199 to 399 s each on 8 vCPUs (AMD EPYC, Intel Xeon).", "search for a cluster's structures on the learned potential PET-OMat-S v1.0.0, 2 runs (97 to 98 atoms): 176 to 225 s each on 8 vCPUs (AMD EPYC, Intel Xeon).", "PBEsol points of a first look at a cluster, in the DFT code, 5 runs (97 to 98 atoms): 105 to 290 s each on 8 vCPUs (AMD EPYC, AMD EPYC 9755, Intel Xeon).", "PBEsol points of a first look at a cluster (first steps chosen on PET-MAD-S v1.6.0, corrected to them), in the DFT code, 2 runs (97 to 98 atoms): 154 to 171 s each on 8 vCPUs (AMD EPYC 9755).", "PBEsol points of a first look at a cluster (first steps chosen on PET-OMat-S v1.0.0, corrected to them), in the DFT code, 7 runs (97 to 98 atoms): 131 to 205 s each on 8 vCPUs (AMD EPYC, AMD EPYC 9755, Intel Xeon).", "PBEsol points that relax a cluster (first steps chosen on PET-OMat-S v1.0.0, corrected to them), in the DFT code, 4 runs (97 to 98 atoms): 146 to 246 s each on 8 vCPUs (AMD EPYC).", "PBEsol points that relax a cluster, in the DFT code, 2 runs (97 to 98 atoms): 211 to 266 s each on 8 vCPUs (AMD EPYC).", "PBEsol points that relax a cluster, with the search for lower states (first steps chosen on PET-OMat-S v1.0.0, corrected to them), in the DFT code, 4 runs (97 to 98 atoms): 506 to 676 s each on 32 vCPUs (AMD EPYC).", "r²SCAN+rVV10 points that relax a cluster, with the search for lower states (first steps chosen on PET-OMat-S v1.0.0, corrected to them), in the DFT code, 2 runs (97 to 98 atoms): 6,009 to 6,924 s each on 32 vCPUs (Intel Xeon).", "RPBE points that relax a cluster, with the search for lower states (first steps chosen on PET-OMat-S v1.0.0, corrected to them), in the DFT code, 2 runs (97 to 98 atoms): 905 to 1,559 s each on 32 vCPUs (AMD EPYC).", "PBEsol single points of a cluster lifted off its slab, with the search for lower states, in the DFT code (2 atoms): 16 s on 8 vCPUs (Intel Xeon).", "r²SCAN+rVV10 relaxation of a clean slab (96 atoms): 7,899 s on 16 vCPUs (AMD EPYC).", "PBEsol relaxation of a clean slab, 2 runs (96 atoms): 656 to 846 s each on 16 vCPUs (AMD EPYC).", "test of whether clusters break a slab's bonds, on the learned potential PET-MAD-S v1.6.0 (100 atoms): 103 s on 4 vCPUs (Intel Xeon).", "test of whether clusters break a slab's bonds, on the learned potential PET-OMat-S v1.0.0 (100 atoms): 55 s on 4 vCPUs (Intel Xeon).", "drawing of a cluster's random starts, 14 runs (97 to 102 atoms): 2 to 4 s each on 4 vCPUs (AMD EPYC, Intel Xeon).", "RPBE relaxation of a clean slab, 2 runs (96 atoms): 694 to 1,090 s each on 16 vCPUs (AMD EPYC).", "PBEsol single point of a clean slab, with the search for lower states, in the DFT code (96 atoms): 674 s on 16 vCPUs (AMD EPYC).", "PBEsol states of a free atom in the DFT code (1 atoms): 13 s on 8 vCPUs (AMD EPYC).", "PBEsol relaxation of a bulk metal in the DFT code (2 atoms): 9 s on 8 vCPUs (AMD EPYC).", "r²SCAN+rVV10 single point of a clean slab, with the search for lower states, in the DFT code (96 atoms): 1,190 s on 32 vCPUs (AMD EPYC).", "r²SCAN+rVV10 states of a free atom in the DFT code (1 atoms): 29 s on 8 vCPUs (AMD EPYC).", "r²SCAN+rVV10 relaxation of a bulk metal in the DFT code (2 atoms): 12 s on 8 vCPUs (AMD EPYC).", "RPBE single point of a clean slab, with the search for lower states, in the DFT code (96 atoms): 895 s on 16 vCPUs (AMD EPYC).", "RPBE states of a free atom in the DFT code (1 atoms): 15 s on 8 vCPUs (AMD EPYC).", "RPBE relaxation of a bulk metal in the DFT code (2 atoms): 10 s on 8 vCPUs (AMD EPYC)."]}